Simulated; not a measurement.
{"material": "I-42d AgInSe₂(101) on P6₃mc AlN(11-20)", "family": "junctions of semiconductors and insulators", "design": {"substrate": "AlN", "film": "AgInSe2", "fit": 1}, "method": "One abrupt interface between two stoichiometric slabs in vacuum, at 0 K, with the film strained to the substrate. Indices are on the axes of each space group's standard setting. Each crystal was relaxed beforehand in r²SCAN+rVV10 in VASP. The learned potential PET-MAD ranked its faces and endings, and with D3 chose the arrangement, and but for magnetic metals and some other magnets set the film's thinning and inner displacements and each slab's far face, which DFT holds as they are. r²SCAN+rVV10 in our DFT code (PAW, 480 eV, dipole correction) relaxed up to 6 Å on each side of the interface, and the same atoms of each slab alone, for up to three pairs of endings. The values are those of the pair with the highest work of separation less the cost of its two cuts, which is the potential's less what the bare slabs gain in DFT. Band edges are those of the unstrained bulk crystals in HSE06, plus any spin–orbit shift from r²SCAN in VASP, lined up by the atoms' potentials in each slab's middle, and followed to the interface along any field there.", "check_against_measurements": {"summary": "The valence offsets were compared with published measurements on 103 pairs, whatever face was measured, and the conduction offsets on 40, many of them derived from measured gaps. They were 0.91 and 0.93 eV off (root mean square). Half of the valence offsets were within 0.38 eV, but 19 missed by over 1 eV, and the worst by 3.9 eV. Sorted afterwards, those with a face that is said to be made neutral by a partly filled plane, or with a warning of a field, did no better than predicting no change, and those with a gap of over 6 eV were about 1.2 eV off. The work and the dipole are unchecked. About a fifth of the library was added after this comparison: most of its magnets, ordered alloys and semimetals, every crystal of over 24 atoms, and those with Pr, Nd or a noble gas.", "properties": {"valence offset": {"bar": "missed, with a mean error in a change of 0.92 eV, against a bar of 0.35 and 1.76 for predicting no change", "least_change_taken_as_resolved": "0.95 eV"}, "conduction offset": {"bar": "missed, with a mean error in a change of 0.70 eV, against a bar of 0.35 and 1.42 for predicting no change", "least_change_taken_as_resolved": "0.95 eV"}}}, "known_limit": "Our DFT code often warns that a k-mesh, which is shifted off Γ, lacks the crystal's symmetry. For 107 bulk crystals with that warning, the HSE06 gaps were within 0.1 eV of VASP's. Its effect on the slabs is untested.", "warnings": ["Nothing tests whether the two crystals would react, or whether this interface could be grown. Other faces, endings or oxygen contents can give very different values."], "caution": "Some of these results are doubtful; see the notes after them.", "substrate": {"formula": "AlN", "space_group": "P6_3mc", "lattice_lengths_A": [3.102, 3.102, 4.972], "face": "(11-20)", "cells_in_the_ending": 1, "outer_planes_before_relaxing": "Al₂N₂, Al₂N₂ at 1.6 Å", "hse06_gap_eV": 5.64, "r2scan_rvv10_gap_without_spin_orbit_coupling_eV": 4.88, "spin_orbit_coupling_included": false, "bare_ionisation_energy_eV": 6.84, "bare_electron_affinity_eV": 1.2}, "film": {"formula": "AgInSe2", "space_group": "I-42d", "lattice_lengths_A": [6.128, 6.128, 11.779], "face": "(101)", "cells_in_the_ending": 1, "outer_planes_before_relaxing": "Se, In at 0.7 Å, Se at 1.3 Å, In at 2.0 Å", "note": "The lattice lengths are the unstrained crystal's, and the bare levels the strained film's.", "hse06_gap_eV": 0.88, "r2scan_rvv10_gap_without_spin_orbit_coupling_eV": 0.36, "spin_orbit_coupling_included": true, "bare_ionisation_energy_eV": 5.88, "bare_electron_affinity_eV": 5.0}, "fit": "2 cells of AgInSe₂(101) on 3 of AlN(11-20), with [1-1-1] along [1-101], in 80.1 Å² and 224 atoms; the film is strained by +2.2% and −3.7% in the plane and +1.3% along its normal", "values": {"valence_offset_eV": 1.19, "conduction_offset_eV": -3.57, "work_of_separation_J_per_m2": 0.74, "shortest_distance_across_A": 2.18, "interface_dipole_eV": 0.23, "alignment": "straddling (type I), with the lower conduction edge in AgInSe₂ and the higher valence edge in AgInSe₂"}, "standard_errors": {}, "definitions": {"valence_offset_eV": "The film's valence edge less the substrate's.", "conduction_offset_eV": "The film's conduction edge less the substrate's.", "work_of_separation_J_per_m2": "The energy to part the interface into two relaxed slabs, with the film still strained.", "shortest_distance_across_A": "The shortest distance between an atom of the substrate and one of the film.", "interface_dipole_eV": "How far joining raises the film's levels against the substrate's, from where a common vacuum level puts them."}, "search": ["the learned potential PET-MAD, with D3's dispersion, relaxed 32 placings of 2 pairs of endings, and has a work of separation of 0.75 J/m² for this one", "AlN ends, before relaxing and in one cell of its face, in Al₂N₂, Al₂N₂ at 1.6 Å", "AgInSe₂ ends, before relaxing and in one cell of its face, in Se, In at 0.7 Å, Se at 1.3 Å, In at 2.0 Å"], "other_endings": ["in the same DFT with AgInSe₂ ending in Ag, Se at 0.7 Å, Ag at 1.4 Å, Se at 2.1 Å, which ranks 0.07 J/m² behind: valence offset +1.49 eV, conduction offset −3.27 eV, dipole +0.38 eV and work of separation 0.68 J/m² (its joined cell's furthest atom, of Ag, moved 1.58 Å; less sure, for a rearranged joined cell and a rearranged bare slab)"], "bonding": "shortest distance across 2.18 Å (In–N, the film's atom first); contacts within 1.17 times their covalent radii and 0.7 Å of both atoms' shortest: In–N 2.5 per nm² at 2.18–2.23 Å, Se–Al 5.0 per nm² at 2.45–2.74 Å", "structure": {"cell_A": [[4.972, 5.372, 0.0], [-9.944, 5.372, 0.0], [0.0, 0.0, 60.48]], "symbols": "Al Al N N Al Al N N Al Al N N Al Al N N Al Al N N Al Al N N Al Al N N Al Al N N Al Al N N Al Al N N Al Al N N Al Al N N Al Al N N Al Al N N Al Al N N Al Al N N Al Al N N Al Al N N Al Al N N Al Al N N Al Al N N Al Al N N Al Al N N Al Al N N Al Al N N Al Al N N Al Al N N Al Al N N Al Al N N Al Al N N Al Al N N Al Al N N Al Al N N Al Al N N Al Al N N Al Al N N Ag Se Ag Se In Se In Se Ag Se Ag Se In Se In Se Ag Se Ag Se In Se In Se Ag Se Ag Se In Se In Se Ag Se Ag Se In Se In Se Ag Se Ag Se In Se In Se Ag Se Ag Se In Se In Se Ag Se Ag Se In Se In Se Ag Se Ag Se In Se In Se Ag Se Ag Se In Se In Se", "substrate_atoms": 144, "positions_from_the_learned_potential_A": [[-0.1, 6.11, 8.08], [-7.56, 4.64, 8.08], [-1.86, 6.27, 7.91], [-4.35, 9.85, 7.91], [-4.97, 3.57, 9.39], [-2.48, 7.18, 9.39], [-1.89, 8.95, 9.43], [-4.38, 7.16, 9.43], [-0.01, 6.26, 11.0], [-7.47, 4.48, 11.0], [-1.91, 6.28, 10.98], [-4.39, 9.84, 10.98], [-4.98, 3.58, 12.54], [-2.49, 7.17, 12.54], [-1.9, 8.95, 12.54], [-4.39, 7.16, 12.54], [-0.01, 6.27, 14.08], [-7.47, 4.48, 14.08], [-1.91, 6.27, 14.08], [-4.39, 9.85, 14.08], [-4.98, 3.58, 15.64], [-2.49, 7.16, 15.64], [-1.91, 8.95, 15.64], [-4.39, 7.16, 15.64], [-0.01, 6.27, 17.19], [-7.47, 4.48, 17.19], [-1.91, 6.27, 17.19], [-4.39, 9.85, 17.19], [-4.98, 3.58, 18.74], [-2.49, 7.16, 18.74], [-1.91, 8.95, 18.74], [-4.39, 7.16, 18.74], [-0.0, 6.26, 20.28], [-7.47, 4.48, 20.29], [-1.9, 6.26, 20.27], [-4.4, 9.85, 20.29], [-4.99, 3.59, 21.81], [-2.5, 7.17, 21.78], [-1.92, 8.97, 21.86], [-4.4, 7.18, 21.82], [0.03, 6.29, 23.39], [-7.43, 4.49, 23.46], [-1.86, 6.24, 23.3], [-4.37, 9.89, 23.42], [-4.8, 3.51, 24.8], [-2.53, 7.25, 24.63], [-1.7, 8.83, 24.92], [-4.29, 7.26, 24.85], [-5.07, 6.11, 8.08], [2.38, 4.64, 8.08], [-6.84, 6.27, 7.91], [0.62, 4.48, 7.91], [-4.97, 8.94, 9.39], [-7.46, 7.18, 9.39], [3.08, 3.58, 9.43], [0.59, 1.79, 9.43], [-4.98, 6.26, 11.0], [2.48, 4.48, 11.0], [-6.88, 6.28, 10.98], [0.58, 4.47, 10.98], [-4.98, 8.95, 12.54], [-7.47, 7.17, 12.54], [3.07, 3.58, 12.54], [0.58, 1.79, 12.54], [-4.98, 6.27, 14.08], [2.48, 4.48, 14.08], [-6.88, 6.27, 14.08], [0.58, 4.48, 14.08], [-4.98, 8.95, 15.64], [-7.47, 7.16, 15.64], [3.07, 3.58, 15.64], [0.58, 1.79, 15.64], [-4.98, 6.27, 17.19], [2.48, 4.48, 17.19], [-6.88, 6.27, 17.19], [0.58, 4.48, 17.19], [-4.98, 8.95, 18.74], [-7.47, 7.16, 18.74], [3.07, 3.58, 18.74], [0.58, 1.79, 18.74], [-4.99, 6.27, 20.28], [2.48, 4.47, 20.3], [-6.88, 6.27, 20.3], [0.59, 4.47, 20.29], [-4.97, 8.97, 21.86], [-7.47, 7.16, 21.84], [3.07, 3.58, 21.9], [0.58, 1.79, 21.82], [-4.97, 6.32, 23.42], [2.45, 4.48, 23.45], [-6.88, 6.28, 23.45], [0.57, 4.5, 23.39], [-4.95, 8.93, 24.92], [-7.66, 7.23, 24.82], [3.1, 3.54, 25.1], [0.51, 1.95, 24.84], [-0.1, 0.73, 8.08], [-2.59, 4.64, 8.08], [3.11, 6.27, 7.91], [-4.35, 4.48, 7.91], [0.0, 3.57, 9.39], [-2.48, 1.8, 9.39], [-1.89, 3.58, 9.43], [0.59, 7.16, 9.43], [-0.01, 0.89, 11.0], [-2.49, 4.48, 11.0], [3.06, 6.28, 10.98], [-4.39, 4.47, 10.98], [-0.01, 3.58, 12.54], [-2.49, 1.79, 12.54], [-1.9, 3.58, 12.54], [0.58, 7.16, 12.54], [-0.01, 0.9, 14.08], [-2.49, 4.48, 14.08], [3.07, 6.27, 14.08], [-4.39, 4.48, 14.08], [-0.01, 3.58, 15.64], [-2.49, 1.79, 15.64], [-1.91, 3.58, 15.64], [0.58, 7.16, 15.64], [-0.01, 0.9, 17.19], [-2.49, 4.48, 17.19], [3.07, 6.27, 17.19], [-4.39, 4.48, 17.19], [-0.01, 3.58, 18.74], [-2.49, 1.79, 18.74], [-1.91, 3.58, 18.74], [0.58, 7.16, 18.74], [-0.01, 0.9, 20.28], [-2.5, 4.48, 20.27], [3.07, 6.26, 20.29], [-4.4, 4.49, 20.27], [-0.01, 3.58, 21.83], [-2.49, 1.79, 21.84], [-1.9, 3.57, 21.79], [0.59, 7.18, 21.81], [-0.02, 0.93, 23.41], [-2.52, 4.49, 23.32], [3.08, 6.23, 23.41], [-4.4, 4.55, 23.32], [-0.24, 3.6, 24.83], [-2.52, 1.89, 24.85], [-2.04, 3.6, 24.81], [0.66, 7.17, 24.85], [-2.22, 2.43, 51.84], [3.12, 3.48, 52.57], [-7.41, 6.83, 51.15], [-0.22, 1.39, 50.78], [3.32, 4.59, 50.27], [0.89, 5.16, 49.42], [-0.47, 3.03, 48.77], [-5.41, 8.97, 48.16], [-6.71, 6.82, 47.38], [0.74, 1.97, 46.73], [4.42, 5.15, 46.02], [1.94, 5.7, 45.32], [0.68, 3.53, 44.66], [-4.27, 9.45, 43.97], [-5.56, 7.3, 43.27], [1.91, 2.45, 42.64], [-9.35, 5.67, 41.87], [3.06, 6.19, 41.23], [1.77, 4.01, 40.52], [-8.16, 4.55, 39.81], [-1.97, 2.38, 39.15], [-6.91, 8.3, 38.47], [-8.21, 6.16, 37.77], [-0.74, 1.3, 37.13], [2.91, 4.53, 36.36], [0.42, 5.05, 35.72], [-0.88, 2.86, 35.01], [-5.84, 8.78, 34.3], [-7.1, 6.61, 33.64], [0.38, 1.78, 32.96], [4.06, 5.02, 32.26], [1.59, 5.53, 31.63], [0.31, 3.35, 30.81], [-4.84, 9.54, 30.07], [-5.71, 6.22, 29.03], [2.23, 2.57, 29.07], [0.25, 0.94, 28.61], [-2.06, 1.32, 27.47], [2.32, 4.18, 27.02], [-8.65, 5.07, 26.58], [-4.7, 7.8, 51.84], [-4.33, 3.48, 52.57], [0.04, 6.83, 51.15], [-2.7, 6.76, 50.78], [-4.14, 4.59, 50.27], [-6.57, 5.16, 49.42], [-2.96, 8.4, 48.77], [-2.93, 3.6, 48.16], [0.75, 6.82, 47.38], [-1.75, 7.34, 46.73], [-3.04, 5.15, 46.02], [-5.51, 5.7, 45.32], [-1.81, 8.9, 44.66], [-1.78, 4.07, 43.97], [-3.07, 1.93, 43.27], [-0.57, 7.82, 42.64], [-1.9, 5.67, 41.87], [-4.39, 6.19, 41.23], [-5.69, 4.01, 40.52], [-0.7, 4.55, 39.81], [-4.46, 7.76, 39.15], [-4.43, 2.93, 38.47], [-0.75, 6.16, 37.77], [-3.22, 6.68, 37.13], [-4.54, 4.53, 36.36], [-7.04, 5.05, 35.72], [-3.36, 8.23, 35.01], [-3.35, 3.41, 34.3], [0.35, 6.61, 33.64], [-2.1, 7.16, 32.96], [-3.4, 5.02, 32.26], [-5.87, 5.53, 31.63], [-2.49, 8.92, 31.01], [-2.3, 3.48, 30.46], [0.93, 6.91, 29.38], [-1.67, 7.22, 29.09], [-2.22, 4.69, 28.21], [-4.53, 4.98, 27.04], [-1.76, 8.87, 27.17], [-0.12, 5.03, 26.79]], "relaxed_positions_A": [[-0.1, 6.11, 8.08], [-7.56, 4.64, 8.08], [-1.86, 6.27, 7.91], [-4.35, 9.85, 7.91], [-4.97, 3.57, 9.39], [-2.48, 7.18, 9.39], [-1.89, 8.95, 9.43], [-4.38, 7.16, 9.43], [-0.01, 6.26, 11.0], [-7.47, 4.48, 11.0], [-1.91, 6.28, 10.98], [-4.39, 9.84, 10.98], [-4.98, 3.58, 12.54], [-2.49, 7.17, 12.54], [-1.9, 8.95, 12.54], [-4.39, 7.16, 12.54], [-0.01, 6.27, 14.08], [-7.47, 4.48, 14.08], [-1.91, 6.27, 14.08], [-4.39, 9.85, 14.08], [-4.98, 3.58, 15.64], [-2.49, 7.16, 15.64], [-1.91, 8.95, 15.64], [-4.39, 7.16, 15.64], [-0.01, 6.27, 17.19], [-7.47, 4.48, 17.19], [-1.91, 6.27, 17.19], [-4.39, 9.85, 17.19], [-4.98, 3.58, 18.74], [-2.49, 7.16, 18.74], [-1.91, 8.95, 18.74], [-4.39, 7.16, 18.74], [0.0, 6.26, 20.29], [-7.47, 4.48, 20.3], [-1.9, 6.27, 20.27], [-4.4, 9.85, 20.3], [-4.99, 3.59, 21.82], [-2.5, 7.17, 21.79], [-1.92, 8.97, 21.87], [-4.4, 7.18, 21.83], [0.03, 6.28, 23.4], [-7.43, 4.48, 23.47], [-1.86, 6.24, 23.3], [-4.37, 9.88, 23.43], [-4.8, 3.51, 24.82], [-2.52, 7.24, 24.65], [-1.69, 8.84, 24.94], [-4.28, 7.26, 24.86], [-5.07, 6.11, 8.08], [2.38, 4.64, 8.08], [-6.84, 6.27, 7.91], [0.62, 4.48, 7.91], [-4.97, 8.94, 9.39], [-7.46, 7.18, 9.39], [3.08, 3.58, 9.43], [0.59, 1.79, 9.43], [-4.98, 6.26, 11.0], [2.48, 4.48, 11.0], [-6.88, 6.28, 10.98], [0.58, 4.47, 10.98], [-4.98, 8.95, 12.54], [-7.47, 7.17, 12.54], [3.07, 3.58, 12.54], [0.58, 1.79, 12.54], [-4.98, 6.27, 14.08], [2.48, 4.48, 14.08], [-6.88, 6.27, 14.08], [0.58, 4.48, 14.08], [-4.98, 8.95, 15.64], [-7.47, 7.16, 15.64], [3.07, 3.58, 15.64], [0.58, 1.79, 15.64], [-4.98, 6.27, 17.19], [2.48, 4.48, 17.19], [-6.88, 6.27, 17.19], [0.58, 4.48, 17.19], [-4.98, 8.95, 18.74], [-7.47, 7.16, 18.74], [3.07, 3.58, 18.74], [0.58, 1.79, 18.74], [-4.99, 6.28, 20.29], [2.48, 4.47, 20.31], [-6.88, 6.27, 20.3], [0.59, 4.47, 20.29], [-4.97, 8.97, 21.87], [-7.47, 7.16, 21.85], [3.07, 3.58, 21.91], [0.58, 1.78, 21.83], [-4.97, 6.32, 23.43], [2.45, 4.48, 23.46], [-6.87, 6.28, 23.46], [0.58, 4.5, 23.39], [-4.95, 8.93, 24.94], [-7.65, 7.23, 24.84], [3.1, 3.54, 25.11], [0.52, 1.96, 24.85], [-0.1, 0.73, 8.08], [-2.59, 4.64, 8.08], [3.11, 6.27, 7.91], [-4.35, 4.48, 7.91], [0.0, 3.57, 9.39], [-2.48, 1.8, 9.39], [-1.89, 3.58, 9.43], [0.59, 7.16, 9.43], [-0.01, 0.89, 11.0], [-2.49, 4.48, 11.0], [3.06, 6.28, 10.98], [-4.39, 4.47, 10.98], [-0.01, 3.58, 12.54], [-2.49, 1.79, 12.54], [-1.9, 3.58, 12.54], [0.58, 7.16, 12.54], [-0.01, 0.9, 14.08], [-2.49, 4.48, 14.08], [3.07, 6.27, 14.08], [-4.39, 4.48, 14.08], [-0.01, 3.58, 15.64], [-2.49, 1.79, 15.64], [-1.91, 3.58, 15.64], [0.58, 7.16, 15.64], [-0.01, 0.9, 17.19], [-2.49, 4.48, 17.19], [3.07, 6.27, 17.19], [-4.39, 4.48, 17.19], [-0.01, 3.58, 18.74], [-2.49, 1.79, 18.74], [-1.91, 3.58, 18.74], [0.58, 7.16, 18.74], [-0.01, 0.9, 20.29], [-2.5, 4.48, 20.27], [3.07, 6.26, 20.29], [-4.4, 4.49, 20.28], [-0.01, 3.58, 21.84], [-2.49, 1.79, 21.84], [-1.9, 3.57, 21.79], [0.59, 7.18, 21.81], [-0.02, 0.93, 23.42], [-2.52, 4.48, 23.33], [3.08, 6.23, 23.42], [-4.4, 4.54, 23.33], [-0.24, 3.6, 24.84], [-2.53, 1.89, 24.86], [-2.05, 3.6, 24.82], [0.65, 7.16, 24.87], [-2.22, 2.45, 51.87], [3.12, 3.5, 52.6], [-7.41, 6.85, 51.19], [-0.22, 1.41, 50.82], [3.32, 4.61, 50.3], [0.89, 5.18, 49.45], [-0.47, 3.05, 48.8], [-5.41, 8.99, 48.19], [-6.71, 6.84, 47.41], [0.74, 1.99, 46.76], [4.42, 5.17, 46.06], [1.94, 5.72, 45.35], [0.68, 3.55, 44.69], [-4.27, 9.47, 44.01], [-5.56, 7.32, 43.3], [1.91, 2.47, 42.67], [-9.35, 5.69, 41.9], [3.06, 6.21, 41.26], [1.77, 4.03, 40.55], [-8.16, 4.58, 39.84], [-1.97, 2.41, 39.18], [-6.91, 8.32, 38.5], [-8.21, 6.18, 37.8], [-0.74, 1.32, 37.17], [2.91, 4.55, 36.39], [0.42, 5.07, 35.75], [-0.88, 2.88, 35.04], [-5.84, 8.8, 34.33], [-7.1, 6.63, 33.67], [0.38, 1.81, 32.99], [4.06, 5.04, 32.29], [1.59, 5.55, 31.66], [0.32, 3.38, 30.85], [-4.83, 9.55, 30.11], [-5.73, 6.22, 29.06], [2.22, 2.58, 29.09], [0.25, 0.94, 28.62], [-2.07, 1.33, 27.5], [2.31, 4.19, 27.03], [-8.64, 5.08, 26.6], [-4.7, 7.82, 51.87], [-4.33, 3.5, 52.6], [0.04, 6.85, 51.19], [-2.7, 6.78, 50.82], [-4.14, 4.61, 50.3], [-6.57, 5.18, 49.45], [-2.96, 8.42, 48.8], [-2.93, 3.62, 48.19], [0.75, 6.84, 47.41], [-1.75, 7.36, 46.76], [-3.04, 5.17, 46.06], [-5.51, 5.72, 45.35], [-1.81, 8.92, 44.69], [-1.78, 4.09, 44.01], [-3.07, 1.95, 43.3], [-0.57, 7.84, 42.67], [-1.9, 5.69, 41.9], [-4.39, 6.21, 41.26], [-5.69, 4.03, 40.55], [-0.7, 4.58, 39.84], [-4.46, 7.78, 39.18], [-4.43, 2.95, 38.5], [-0.75, 6.18, 37.8], [-3.22, 6.7, 37.17], [-4.54, 4.55, 36.39], [-7.04, 5.07, 35.75], [-3.36, 8.25, 35.04], [-3.35, 3.43, 34.33], [0.35, 6.63, 33.67], [-2.1, 7.18, 32.99], [-3.4, 5.04, 32.29], [-5.87, 5.55, 31.66], [-2.46, 8.92, 31.0], [-2.3, 3.48, 30.51], [0.91, 6.94, 29.42], [-1.68, 7.2, 29.09], [-2.21, 4.63, 28.22], [-4.53, 5.0, 27.08], [-1.75, 8.88, 27.17], [-0.12, 5.05, 26.8]], "largest_force_eV_per_A": 0.034}, "notes_on_the_results": {"warnings": ["The joined cell has rearranged, moving an atom of Se in AgInSe₂ by 1.3 Å, and another search could end elsewhere."]}, "run_times": ["structure search with the learned potential PET-MAD and D3 (224 atoms): 438 s on 16 vCPUs (Intel Xeon).", "r²SCAN+rVV10 potentials and edges of a bulk crystal in our DFT code, 2 runs (4 to 8 atoms): 4 to 7 s each on 16 vCPUs (AMD EPYC).", "HSE06 band edges of a bulk crystal in our DFT code, 2 runs (4 to 8 atoms): 8 to 14 s each on 16 vCPUs (AMD EPYC, Intel Xeon).", "r²SCAN+rVV10 relaxation of a slab in our DFT code, 5 runs (80 to 224 atoms): 56 to 614 s each on 16 vCPUs (AMD EPYC, Intel Xeon).", "r²SCAN+rVV10 single point of a slab in our DFT code, 5 runs (80 to 224 atoms): 33 to 498 s each on 16 vCPUs (AMD EPYC, Intel Xeon)."]}